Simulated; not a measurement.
{"series": "The 180° wall on (010), with the tetragonal pattern kept and the polar layers in register, moving so that each oxygen stays within its own tetrahedron of cations, with a vacancy of O, neutral, at (0.25, 0.75, 0.25) of the non-polar parent's cell, in a supercell of 216 sites", "what_changes": "the crystal", "about": "These values are gathered from the members' own records, and the series may have further members that aren't given here. A pair of members is compared in the methods that have both. The methods disagree on it if two put it in opposite orders, each by more than any stated margin, and it's otherwise too close to tell if one is within that margin. Signs are counted likewise. A percentage is null where the mean size is within the margin. Agreement between methods doesn't show that they're right.", "quantities": [{"quantity": "the defect's binding energy to the wall, in eV", "methods_and_checks": ["Plane-wave PAW DFT at 0 K in the DFT code. The structures are r²SCAN+rVV10's, and the other methods are single points on those, scaled to their own lattices. No measured binding energy was found. In cells of 1.5 to 2.25 times the area, those of 54 cases in wurtzites changed on average by 7% of their mean size (one more took another form), three in PbTiO₃ by 27% and nine in HfO₂ by 23%."], "members": [{"member": "HfO₂", "r²SCAN+rVV10": 0.07, "r²SCAN": 0.07, "PBEsol": 0.062, "LDA": 0.056, "HSE06": 0.074}, {"member": "Hf₀.₅Zr₀.₅O₂ (ordered, in planes that alternate along c)", "r²SCAN+rVV10": 0.074, "r²SCAN": 0.072, "PBEsol": 0.057, "LDA": 0.053, "HSE06": 0.079}], "agreement": {"margin": 0.02, "all methods": {"on_each_member's_sign": {"agree": 2, "disagree": 0}, "on_each_pair's_order": {"agree": 0, "disagree": 0, "too_close_to_tell": 1}}, "r²SCAN against r²SCAN+rVV10": {"on_each_member's_sign": {"agree": 2, "disagree": 0}, "on_each_pair's_order": {"agree": 0, "disagree": 0, "too_close_to_tell": 1}, "mean_difference": -0.001, "mean_absolute_difference_as_percent_of_the_mean_size": 1.4, "mean_absolute_difference_in_changes_between_members_as_percent_of_their_mean_size": null}, "PBEsol against r²SCAN+rVV10": {"on_each_member's_sign": {"agree": 2, "disagree": 0}, "on_each_pair's_order": {"agree": 0, "disagree": 0, "too_close_to_tell": 1}, "mean_difference": -0.0125, "mean_absolute_difference_as_percent_of_the_mean_size": 17.4, "mean_absolute_difference_in_changes_between_members_as_percent_of_their_mean_size": null}, "LDA against r²SCAN+rVV10": {"on_each_member's_sign": {"agree": 2, "disagree": 0}, "on_each_pair's_order": {"agree": 0, "disagree": 0, "too_close_to_tell": 1}, "mean_difference": -0.0175, "mean_absolute_difference_as_percent_of_the_mean_size": 24.3, "mean_absolute_difference_in_changes_between_members_as_percent_of_their_mean_size": null}, "HSE06 against r²SCAN+rVV10": {"on_each_member's_sign": {"agree": 2, "disagree": 0}, "on_each_pair's_order": {"agree": 0, "disagree": 0, "too_close_to_tell": 1}, "mean_difference": 0.0045, "mean_absolute_difference_as_percent_of_the_mean_size": 6.2, "mean_absolute_difference_in_changes_between_members_as_percent_of_their_mean_size": null}}}, {"quantity": "the barrier of the step through the defect, as the mean of its two directions, less the clean wall's, in eV", "methods_and_checks": ["Plane-wave PAW DFT at 0 K in the DFT code. The structures are r²SCAN+rVV10's, and the other methods are single points on those, scaled to their own lattices. These barriers are for a periodic cell, and none has been checked against a measurement. In AlN eight defects' effects on one changed by 100% of their mean size, on average, in a cell of twice the area."], "members": [{"member": "HfO₂", "note": "Switching carries the defect along, and a wall that leaves it behind wasn't calculated. The LDA's value may leave out a well halfway through the step.", "r²SCAN+rVV10": -0.147, "r²SCAN": -0.151, "PBEsol": -0.106, "LDA": -0.091, "HSE06": -0.131}, {"member": "Hf₀.₅Zr₀.₅O₂ (ordered, in planes that alternate along c)", "note": "Switching carries the defect along, and a wall that leaves it behind wasn't calculated. The LDA's value may leave out a well halfway through the step.", "r²SCAN+rVV10": -0.1, "r²SCAN": -0.111, "PBEsol": -0.078, "LDA": -0.046, "HSE06": -0.105}], "agreement": {"margin": 0.02, "all methods": {"on_each_member's_sign": {"agree": 2, "disagree": 0}, "on_each_pair's_order": {"agree": 1, "disagree": 0}}, "r²SCAN against r²SCAN+rVV10": {"on_each_member's_sign": {"agree": 2, "disagree": 0}, "on_each_pair's_order": {"agree": 1, "disagree": 0}, "mean_difference": -0.0075, "mean_absolute_difference_as_percent_of_the_mean_size": 6.1, "mean_absolute_difference_in_changes_between_members_as_percent_of_their_mean_size": 14.9}, "PBEsol against r²SCAN+rVV10": {"on_each_member's_sign": {"agree": 2, "disagree": 0}, "on_each_pair's_order": {"agree": 1, "disagree": 0}, "mean_difference": 0.0315, "mean_absolute_difference_as_percent_of_the_mean_size": 25.5, "mean_absolute_difference_in_changes_between_members_as_percent_of_their_mean_size": 40.4}, "LDA against r²SCAN+rVV10": {"on_each_member's_sign": {"agree": 2, "disagree": 0}, "on_each_pair's_order": {"agree": 1, "disagree": 0}, "mean_difference": 0.055, "mean_absolute_difference_as_percent_of_the_mean_size": 44.5, "mean_absolute_difference_in_changes_between_members_as_percent_of_their_mean_size": 4.3}, "HSE06 against r²SCAN+rVV10": {"on_each_member's_sign": {"agree": 2, "disagree": 0}, "on_each_pair's_order": {"agree": 1, "disagree": 0}, "mean_difference": 0.0055, "mean_absolute_difference_as_percent_of_the_mean_size": 8.5, "mean_absolute_difference_in_changes_between_members_as_percent_of_their_mean_size": 44.7}}}, {"quantity": "the highest climb to pass the defect, in the harder direction, less the clean wall's barrier, in eV", "methods_and_checks": ["Plane-wave PAW DFT at 0 K in the DFT code. The structures are r²SCAN+rVV10's, and the other methods are single points on those, scaled to their own lattices. These barriers are for a periodic cell, and none has been checked against a measurement. In AlN eight defects' effects on one changed by 100% of their mean size, on average, in a cell of twice the area."], "members": [{"member": "HfO₂", "note": "Switching carries the defect along, and a wall that leaves it behind wasn't calculated. The LDA's value may leave out a well halfway through the step.", "r²SCAN+rVV10": 0.071, "r²SCAN": 0.07, "PBEsol": 0.063, "LDA": 0.056, "HSE06": 0.075}, {"member": "Hf₀.₅Zr₀.₅O₂ (ordered, in planes that alternate along c)", "note": "Switching carries the defect along, and a wall that leaves it behind wasn't calculated. The LDA's value may leave out a well halfway through the step.", "r²SCAN+rVV10": 0.102, "r²SCAN": 0.098, "PBEsol": 0.069, "LDA": 0.06, "HSE06": 0.085}], "agreement": {"margin": 0.02, "all methods": {"on_each_member's_sign": {"agree": 2, "disagree": 0}, "on_each_pair's_order": {"agree": 0, "disagree": 0, "too_close_to_tell": 1}}, "r²SCAN against r²SCAN+rVV10": {"on_each_member's_sign": {"agree": 2, "disagree": 0}, "on_each_pair's_order": {"agree": 1, "disagree": 0}, "mean_difference": -0.0025, "mean_absolute_difference_as_percent_of_the_mean_size": 2.9, "mean_absolute_difference_in_changes_between_members_as_percent_of_their_mean_size": 9.7}, "PBEsol against r²SCAN+rVV10": {"on_each_member's_sign": {"agree": 2, "disagree": 0}, "on_each_pair's_order": {"agree": 0, "disagree": 0, "too_close_to_tell": 1}, "mean_difference": -0.0205, "mean_absolute_difference_as_percent_of_the_mean_size": 23.7, "mean_absolute_difference_in_changes_between_members_as_percent_of_their_mean_size": 80.6}, "LDA against r²SCAN+rVV10": {"on_each_member's_sign": {"agree": 2, "disagree": 0}, "on_each_pair's_order": {"agree": 0, "disagree": 0, "too_close_to_tell": 1}, "mean_difference": -0.0285, "mean_absolute_difference_as_percent_of_the_mean_size": 32.9, "mean_absolute_difference_in_changes_between_members_as_percent_of_their_mean_size": 87.1}, "HSE06 against r²SCAN+rVV10": {"on_each_member's_sign": {"agree": 2, "disagree": 0}, "on_each_pair's_order": {"agree": 0, "disagree": 0, "too_close_to_tell": 1}, "mean_difference": -0.0065, "mean_absolute_difference_as_percent_of_the_mean_size": 12.1, "mean_absolute_difference_in_changes_between_members_as_percent_of_their_mean_size": 67.7}}}]}